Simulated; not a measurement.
{"series": "Paramagnetic pairs with a vacancy of Hf in hafnon, HfSiO₄, at the charge 0", "what_changes": "its partner (a small v is a vacancy)", "about": "These values are gathered from the members' own records, and the series may have further members that aren't given here. A pair of members is compared in the methods that have both. The methods disagree on it if two put it in opposite orders, each by more than any stated margin, and it's otherwise too close to tell if one is within that margin. Signs are counted likewise. A percentage is null where the mean size is within the margin. Agreement between methods doesn't show that they're right.", "quantities": [{"quantity": "the principal hyperfine coupling of ¹⁷⁷Hf, for the shell and along the axis where it's largest in HSE06, in MHz", "methods_and_checks": ["These are calculated by DFT in VASP, in HSE06, a dielectric-dependent PBE0, r²SCAN and PBEsol, all at HSE06's static structure, with no spin–orbit coupling. Even in the hybrids, a small isotropic part can be off by tens of per cent or more for that reason, as each record's tests on radicals show. Each cell has one k-point. For the same spin density a coupling goes as 1/S. Against measured couplings, HSE06's median error in size was 7% for nuclei other than transition-metal guests' own, which passed our check, and 39% for those, which missed it: d³ and d⁵ ions were too small, and the d⁷ and d⁸ ions of Co, Ni and Cu too large."], "members": [{"member": "F_O, S = 1/2", "note": "never the lowest charge", "HSE06": -11.7, "DD-PBE0": -11.7, "r²SCAN": -11.9, "PBEsol": -10.9}, {"member": "H_i, S = 1/2", "note": "never the lowest charge", "HSE06": -11.2, "DD-PBE0": -11.3, "r²SCAN": -11.4, "PBEsol": -10.2}, {"member": "P_Si, S = 1/2", "note": "never the lowest charge", "HSE06": -12.9, "DD-PBE0": -12.9, "r²SCAN": -13.1, "PBEsol": -11.4}, {"member": "Si_Hf, S = 1", "HSE06": -6.33, "DD-PBE0": -6.3, "r²SCAN": -6.64, "PBEsol": -6.41}], "agreement": {"margin": 1.0, "all methods": {"on_each_member's_sign": {"agree": 4, "disagree": 0}, "on_each_pair's_order": {"agree": 4, "disagree": 0, "too_close_to_tell": 2}}, "DD-PBE0 against HSE06": {"on_each_member's_sign": {"agree": 4, "disagree": 0}, "on_each_pair's_order": {"agree": 5, "disagree": 0, "too_close_to_tell": 1}, "mean_difference": -0.0175, "mean_absolute_difference_as_percent_of_the_mean_size": 0.3, "mean_absolute_difference_in_changes_between_members_as_percent_of_their_mean_size": 1.9}, "r²SCAN against HSE06": {"on_each_member's_sign": {"agree": 4, "disagree": 0}, "on_each_pair's_order": {"agree": 5, "disagree": 0, "too_close_to_tell": 1}, "mean_difference": -0.228, "mean_absolute_difference_as_percent_of_the_mean_size": 2.2, "mean_absolute_difference_in_changes_between_members_as_percent_of_their_mean_size": 1.6}, "PBEsol against HSE06": {"on_each_member's_sign": {"agree": 4, "disagree": 0}, "on_each_pair's_order": {"agree": 4, "disagree": 0, "too_close_to_tell": 2}, "mean_difference": 0.805, "mean_absolute_difference_as_percent_of_the_mean_size": 8.0, "mean_absolute_difference_in_changes_between_members_as_percent_of_their_mean_size": 24.4}}}, {"quantity": "the principal hyperfine coupling of ¹⁷O, for the shell and along the axis where it's largest in HSE06, in MHz", "methods_and_checks": ["These are calculated by DFT in VASP, in HSE06, a dielectric-dependent PBE0, r²SCAN and PBEsol, all at HSE06's static structure, with no spin–orbit coupling. Even in the hybrids, a small isotropic part can be off by tens of per cent or more for that reason, as each record's tests on radicals show. Each cell has one k-point. For the same spin density a coupling goes as 1/S. Against measured couplings, HSE06's median error in size was 7% for nuclei other than transition-metal guests' own, which passed our check, and 39% for those, which missed it: d³ and d⁵ ions were too small, and the d⁷ and d⁸ ions of Co, Ni and Cu too large."], "members": [{"member": "F_O, S = 1/2", "note": "never the lowest charge", "HSE06": -303.0, "DD-PBE0": -306.0, "r²SCAN": -334.0, "PBEsol": -200.0}, {"member": "H_i, S = 1/2", "note": "never the lowest charge", "HSE06": -303.0, "DD-PBE0": -306.0, "r²SCAN": -331.0, "PBEsol": -199.0}, {"member": "P_Si, S = 1/2", "note": "never the lowest charge", "HSE06": -301.0, "DD-PBE0": -305.0, "r²SCAN": -329.0, "PBEsol": -203.0}, {"member": "Si_Hf, S = 1", "HSE06": -151.0, "DD-PBE0": -153.0, "r²SCAN": -165.0, "PBEsol": -98.7}], "agreement": {"margin": 1.0, "all methods": {"on_each_member's_sign": {"agree": 4, "disagree": 0}, "on_each_pair's_order": {"agree": 3, "disagree": 2, "too_close_to_tell": 1}}, "DD-PBE0 against HSE06": {"on_each_member's_sign": {"agree": 4, "disagree": 0}, "on_each_pair's_order": {"agree": 3, "disagree": 0, "too_close_to_tell": 3}, "mean_difference": -3.0, "mean_absolute_difference_as_percent_of_the_mean_size": 1.1, "mean_absolute_difference_in_changes_between_members_as_percent_of_their_mean_size": 1.3}, "r²SCAN against HSE06": {"on_each_member's_sign": {"agree": 4, "disagree": 0}, "on_each_pair's_order": {"agree": 5, "disagree": 0, "too_close_to_tell": 1}, "mean_difference": -25.2, "mean_absolute_difference_as_percent_of_the_mean_size": 9.5, "mean_absolute_difference_in_changes_between_members_as_percent_of_their_mean_size": 11.1}, "PBEsol against HSE06": {"on_each_member's_sign": {"agree": 4, "disagree": 0}, "on_each_pair's_order": {"agree": 3, "disagree": 2, "too_close_to_tell": 1}, "mean_difference": 89.3, "mean_absolute_difference_as_percent_of_the_mean_size": 33.8, "mean_absolute_difference_in_changes_between_members_as_percent_of_their_mean_size": 35.0}}}, {"quantity": "the principal hyperfine coupling of ²⁹Si, for the shell and along the axis where it's largest in HSE06, in MHz", "methods_and_checks": ["These are calculated by DFT in VASP, in HSE06, a dielectric-dependent PBE0, r²SCAN and PBEsol, all at HSE06's static structure, with no spin–orbit coupling. Even in the hybrids, a small isotropic part can be off by tens of per cent or more for that reason, as each record's tests on radicals show. Each cell has one k-point. For the same spin density a coupling goes as 1/S. Against measured couplings, HSE06's median error in size was 7% for nuclei other than transition-metal guests' own, which passed our check, and 39% for those, which missed it: d³ and d⁵ ions were too small, and the d⁷ and d⁸ ions of Co, Ni and Cu too large."], "members": [{"member": "F_O, S = 1/2", "note": "never the lowest charge", "HSE06": 34.4, "DD-PBE0": 34.4, "r²SCAN": 35.8, "PBEsol": 29.3}, {"member": "H_i, S = 1/2", "note": "never the lowest charge", "HSE06": 34.0, "DD-PBE0": 34.0, "r²SCAN": 35.3, "PBEsol": 29.0}, {"member": "P_Si, S = 1/2", "note": "never the lowest charge", "HSE06": 34.3, "DD-PBE0": 34.3, "r²SCAN": 35.2, "PBEsol": 29.2}, {"member": "Si_Hf, S = 1", "HSE06": 17.0, "DD-PBE0": 17.0, "r²SCAN": 17.5, "PBEsol": 14.3}], "agreement": {"margin": 1.0, "all methods": {"on_each_member's_sign": {"agree": 4, "disagree": 0}, "on_each_pair's_order": {"agree": 3, "disagree": 0, "too_close_to_tell": 3}}, "DD-PBE0 against HSE06": {"on_each_member's_sign": {"agree": 4, "disagree": 0}, "on_each_pair's_order": {"agree": 3, "disagree": 0, "too_close_to_tell": 3}, "mean_difference": 0.0, "mean_absolute_difference_as_percent_of_the_mean_size": 0.0, "mean_absolute_difference_in_changes_between_members_as_percent_of_their_mean_size": 0.0}, "r²SCAN against HSE06": {"on_each_member's_sign": {"agree": 4, "disagree": 0}, "on_each_pair's_order": {"agree": 3, "disagree": 0, "too_close_to_tell": 3}, "mean_difference": 1.03, "mean_absolute_difference_as_percent_of_the_mean_size": 3.4, "mean_absolute_difference_in_changes_between_members_as_percent_of_their_mean_size": 5.9}, "PBEsol against HSE06": {"on_each_member's_sign": {"agree": 4, "disagree": 0}, "on_each_pair's_order": {"agree": 3, "disagree": 0, "too_close_to_tell": 3}, "mean_difference": -4.47, "mean_absolute_difference_as_percent_of_the_mean_size": 15.0, "mean_absolute_difference_in_changes_between_members_as_percent_of_their_mean_size": 13.9}}}]}